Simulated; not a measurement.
{"film": "amorphous In–W–Zn oxide (In:W:Zn = 3:1:2)", "defect": "one H in an oxygen vacancy", "series": "Single H atoms in oxygen vacancies in amorphous In–W–Zn oxide (In:W:Zn = 3:1:2), from site to site", "method": "Plane-wave PAW DFT in our DFT code, at the one k-point (¼, ¼, ¼) and at the film's own fixed lattice. r²SCAN found the structures, with the middle of a smooth cutoff at 330 eV in the searches and then at 540 eV. HSE06, DD-PBE0 and HISS are single points at those structures, at 510 eV. DD-PBE0 has 1/ε∞ = 0.254 of exact exchange, by the film's calculated ε∞, and HISS is a double range-separated hybrid. An even number of electrons was relaxed without spin, and then tested for a lower magnetic state in r²SCAN, but in the hybrids' single points only at saddles with a narrow gap, and where W has about a fifth or more of r²SCAN's highest filled level. \"HSE06, relaxed\" is no single point, but has each structure converged again in HSE06. At each charge DFT relaxed starting structures about the site, and for a full shell that stayed there a learned potential proposed more. The lowest form at the site was taken, which needn't be the lowest in the cell. Where hops were searched, it then settled, step by step, into any lower minimum that it reaches with its electrons kept, either over less than 0.2 eV or, if that minimum is no hop away, by a way no higher than its lowest hop. Values are for the settled form unless they say otherwise. No search was made for single electrons on one or two W ions, which r²SCAN may not hold. Only forms with the H on metal were searched, and a hydroxyl beside trapped electrons may lie lower, as one did by 1.1 eV in r²SCAN in a cell of amorphous SnO₂. Further electrons count as the defect's if a metal within 4.2 Å of the H has a good share of them, so their trap may be a new bond beside it. Some starts at −1 moved metals, an O or the H by 1 to 3 Å to make room for one, and how fast such a form arises is unknown. The learned potential followed up only the first round of those starts, and only where that gave a new or lower form. A hop moves an O or H by over 1.5 Å to another site, or changes what an H is bonded to. It keeps any trapped electrons at every minimum and saddle on its way, and in r²SCAN has a barrier back of at least 0.15 eV. Its barrier is r²SCAN's highest saddle over the start, with no zero-point energy or correction for images. Where it has several, those within 0.1 eV of that one were tested too, and some lower ones, as where its prefactor is large. Its rate adds the waiting time over any of them that lengthens the wait by a quarter or more in some method. An untested one may still be the slowest. A rate is along that one way, and counts no time in any minimum but the start. A hop's end may fall further. A single hop may be undone, so these aren't the activation energies of diffusion. Climbing-image nudged elastic bands (NEBs) ran towards the likeliest neighbouring minima. A saddle was sought at each hump, and any that converged was relaxed down both sides, until saddles, or NEBs with no hump, joined the two ends, or a few rounds had run. The lowest hops found are given, with each sort of end in turn. Rates are from harmonic transition-state theory with quantum modes and no thermal expansion, times Skodje and Truhlar's tunnelling factor for a parabolic barrier. A prefactor is one saddle's rate divided by exp(−barrier/kT), so it includes the zero-point energy, which the barrier leaves out. Every method's rate has r²SCAN's prefactor, in which any other mode within 15 cm⁻¹ of zero counts as 15. The modes are the whole cell's, at the lower cutoff. Structures and charges are r²SCAN's. A metal counts as bonded to O and to H within 2.65 and 2.45 Å for In, 2.55 and 2.25 Å for W and 2.5 and 2.25 Å for Zn. A bond to O is broken or made if it passes that by 0.15 Å on both sides. Coordinates are in Å from the O, the vacant site, the H or the middle of two H.", "film's_making": "The film is modelled by 6 cubic and periodic cells of 155 atoms, with no surface and no hydrogen of their own. They're fully oxidised (In at +3, W at +6, Zn at +2), so no cation dopes them, and they have no carriers. A learned potential cooled each from a melt, at 30 K/ps from 1,900 to 700 K, at no pressure. Its cations began mixed at random, and cells so small can't show whether they would separate. r²SCAN relaxed the cells to zero pressure, though a cube keeps a shear stress, mostly of 1 to 2 GPa, and aged them: it put a vacancy (neutral, and +2) or a proton at each O, or a hydride beside each metal atom, relaxed, undid that and relaxed again, and kept forms that were over 0.04 eV lower with no O–O or metal–metal bond. A wider search can still find lower ones. A sputtered or ALD film isn't made so, and its structure may differ.", "known_errors": "A random sample of defects was repeated, across some tens of amorphous oxides of In or Sn with various other cations. At the same structures, 55 r²SCAN barriers differed in VASP by 0.04 eV (root mean square; 5% of their mean). Against the RPA at the same structures, 227 barriers differed by 14% of their mean in r²SCAN, 8% in HSE06, 7% in DD-PBE0 and 18% in HISS (root mean squares). On average r²SCAN's were 7% lower, and HISS's 7% higher. The following tests are of the same methods in amorphous In–Ga–Zn oxides, and not in this film. At 34 sites r²SCAN's search was repeated with twice the effort and another seed. Of their 50 lowest barriers, 37 stayed within 0.05 eV. The rest moved by a median of 24%, and three several-fold, mostly as the defect began in another form. At the full cutoff and with opposite finite differences, 12 hops' r²SCAN prefactors moved by 0.08 of a decade (root mean square; 20%), but the harmonic approximation itself wasn't tested. Converged again in cells eight times as large, in r²SCAN at the lower cutoff, 61 barriers moved by 0.10 eV (root mean square; 12% of their mean), and most where the defect rearranges the film widely. Nine more had saddles whose filled level lay over r²SCAN's conduction edge or within 0.3 eV of it, and at least four of those ionised. Even with their electrons kept at the defect, the nine fell by 25% on average (17% in HSE06 at those structures), and two by over 75%.", "lab_check": "Nothing that this method gives for defects in this film has been checked against measurements. Against six measured amorphous oxides with Sn or Mg, HSE06's gaps were on average 31% too narrow, and HISS's and DD-PBE0's 12 and 15% off (root mean squares). What follows is of the same method in oxides of In, Ga and Zn alone. We found no measured barrier or rate that is known to be this defect's, so these values are unchecked. Models of films' anneals and transistors' drift that were built on like calculations have missed their tests against measurements.", "cell": {"atoms": "In30 W10 Zn20 O95", "side_Å": 12.66, "film's_density_g/cm³": 6.67}, "site": "cell 4, site 132 (In3Zn), an O that was chosen at random, apart from its cell's others", "charges": [{"charge": "+1", "start": {"vacant_O_site_in_the_perfect_film": {"its_metals_(and_how_many_O_each_has)": "Zn at 1.99 Å (5 O), In at 2.06 Å (5 O), In at 2.18 Å (6 O), In at 2.23 Å (6 O)", "Bader_charge_e": -1.28, "electron's_potential_energy_over_the_mean_at_O_eV": 0.22}, "hydrogen_is": "H on metal", "hydrogen": [{"nearest_O_Å": 2.817, "its_metals": "In at 1.85 Å (4 O), Zn at 1.94 Å (4 O)", "Bader_charge_e": -0.47}]}, "search": "36 relaxations at neighbouring places, 22 NEBs and 28 saddles", "hops": [{"hop": "H moves among the metals", "saddles_on_the_way": 1, "H_moves_Å": [2.28], "film's_change": {"furthest_move": "O by 2.97 Å", "move_over_0.5_Å": "6 O", "bonds_broken": "4 In–O and 2 Zn–O", "bonds_made": "3 In–O and 2 Zn–O"}, "saddle": {"its_unstable_mode_moves_most": "O", "hydrogen": [{"nearest_O_Å": 2.393, "its_metals": "Zn at 1.80 Å (3 O), In at 2.15 Å (5 O)", "Bader_charge_e": -0.49}], "moving_O's_metals": "In at 1.99 Å (5 O), In at 2.03 Å (6 O), In at 2.12 Å (6 O)", "atoms_within_3.5_Å_of_the_moving_O_xyz": "O 0.00 0.00 0.00; In -0.06 -1.83 -0.80; In -1.23 1.59 -0.24; In 1.14 0.28 1.76; H 0.15 -1.98 1.33; O 0.02 2.07 1.63; O 2.64 0.94 0.08; O -2.20 0.42 -1.77; Zn -1.43 -1.44 2.01; Zn 1.95 1.54 -1.64; O 0.30 2.65 -1.47; O 2.03 -2.17 -0.96; O -2.60 1.25 1.49; O -0.58 -0.13 3.24; O -2.34 -2.40 -0.44; Zn 3.29 -1.08 0.23; O 2.64 -1.03 2.03", "imaginary_wavenumber_cm⁻¹": 130}, "end": {"hydrogen_is": "H on metal", "hydrogen": [{"nearest_O_Å": 2.493, "its_metals": "In at 1.84 Å (5 O), In at 2.39 Å (6 O)", "Bader_charge_e": -0.46}]}, "end_over_the_start_eV": {"r²SCAN": 0.17, "HSE06": 0.0, "DD-PBE0": 0.0, "HISS": -0.02, "HSE06, relaxed": -0.02}, "barrier_eV": {"HSE06": 0.8, "DD-PBE0": 0.8}, "barrier's_range_across_methods": {"eV": 0.18, "percent_of_their_mean": 22}, "zero-point_change_eV": 0.04, "rates": {"100 °C": {"prefactor_THz": 6.4, "log10_of_the_rate_per_second": {"r²SCAN": -0.2, "HSE06": 2.0, "DD-PBE0": 2.0, "HISS": 2.1, "HSE06, relaxed": 2.2}, "range_in_decades": 2.5, "H's_rate_over_D's": 1.1}, "250 °C": {"prefactor_THz": 8.8, "log10_of_the_rate_per_second": {"r²SCAN": 3.7, "HSE06": 5.2, "DD-PBE0": 5.2, "HISS": 5.3, "HSE06, relaxed": 5.4}, "range_in_decades": 1.8, "H's_rate_over_D's": 1.0}, "400 °C": {"prefactor_THz": 10.0, "log10_of_the_rate_per_second": {"r²SCAN": 5.8, "HSE06": 7.0, "DD-PBE0": 7.0, "HISS": 7.1, "HSE06, relaxed": 7.1}, "range_in_decades": 1.4, "H's_rate_over_D's": 1.0}}}, {"hop": "from H on metal to a hydroxyl", "saddles_on_the_way": 1, "H_moves_Å": [3.13], "film's_change": {"furthest_move": "O by 0.97 Å", "move_over_0.5_Å": "3 O", "bonds_broken": "1 In–O and 2 Zn–O", "bonds_made": "1 In–O"}, "saddle": {"its_unstable_mode_moves_most": "H", "hydrogen": [{"nearest_O_Å": 1.528, "its_metals": "In at 1.85 Å (3 O), Zn at 2.21 Å (3 O), In at 2.38 Å (6 O)", "Bader_charge_e": -0.13}], "imaginary_wavenumber_cm⁻¹": 1131}, "end": {"hydrogen_is": "a hydroxyl", "hydrogen": [{"nearest_O_Å": 0.981, "next_O_Å": 1.84, "between_those_O_Å": 2.82, "nearest_O's_metals": "In at 2.11 Å (6 O), In at 2.29 Å (6 O)", "Bader_charge_e": 0.6}], "trapped_electrons": {"of_the_highest_filled_level": "In with 3 O has 26% (and gains 0.85 e), In with 5 O has 8% (and gains 0.23 e)", "closest_of_those_metals": "In–In at 2.96 Å, against 3.41 in the perfect film"}}, "end_over_the_start_eV": {"r²SCAN": -0.57, "HSE06": -0.67, "DD-PBE0": -0.67, "HISS": -0.55, "HSE06, relaxed": -0.67}, "barrier's_range_across_methods": {"eV": 0.3, "percent_of_their_mean": 25}, "zero-point_change_eV": -0.06, "rates": {"100 °C": {"prefactor_THz": 150.0, "log10_of_the_rate_per_second": {"r²SCAN": -0.8, "HSE06": -1.8, "DD-PBE0": -2.0, "HISS": -4.9, "HSE06, relaxed": -1.7}, "range_in_decades": 4.1, "H's_rate_over_D's": 2.6}, "250 °C": {"prefactor_THz": 72.0, "log10_of_the_rate_per_second": {"r²SCAN": 3.2, "HSE06": 2.5, "DD-PBE0": 2.3, "HISS": 0.3, "HSE06, relaxed": 2.5}, "range_in_decades": 2.9, "H's_rate_over_D's": 1.8}, "400 °C": {"prefactor_THz": 54.0, "log10_of_the_rate_per_second": {"r²SCAN": 5.4, "HSE06": 4.9, "DD-PBE0": 4.8, "HISS": 3.2, "HSE06, relaxed": 4.9}, "range_in_decades": 2.3, "H's_rate_over_D's": 1.6}}}, {"hop": "from H on metal to a hydroxyl", "saddles_on_the_way": 1, "H_moves_Å": [2.79], "film's_change": {"furthest_move": "O by 0.60 Å", "move_over_0.5_Å": "1 O", "bonds_broken": "1 In–O", "bonds_made": "1 In–O"}, "saddle": {"its_unstable_mode_moves_most": "H", "hydrogen": [{"next_O_Å": 2.58, "between_those_O_Å": 3.08, "nearest_O's_metals": "W at 1.92 Å (6 O), In at 2.14 Å (6 O)", "its_metals": "In at 1.87 Å (3 O)", "Bader_charge_e": 0.03}], "atoms_within_3.5_Å_of_the_moving_H_xyz": "H 0.00 0.00 0.00; O -1.09 -0.86 -0.24; In 1.57 0.25 -0.99; Zn -0.30 0.19 2.31; O -0.72 1.85 -1.65; O 0.03 -1.65 2.05; O 0.37 -0.83 -2.52; W -0.57 -2.60 0.37; In -1.86 0.01 -2.03; O 1.24 -2.48 -0.21; In 0.12 3.04 -0.13; O -2.22 0.24 2.11; O -1.25 2.50 1.58", "imaginary_wavenumber_cm⁻¹": 1199}, "end": {"hydrogen_is": "a hydroxyl", "hydrogen": [{"nearest_O_Å": 1.002, "next_O_Å": 1.57, "between_those_O_Å": 2.56, "nearest_O's_metals": "W at 2.04 Å (6 O), In at 2.14 Å (6 O)", "Bader_charge_e": 0.63}], "trapped_electrons": {"of_the_highest_filled_level": "In with 3 O has 26% (and gains 0.85 e), In with 5 O has 9% (and gains 0.27 e)", "closest_of_those_metals": "In–In at 2.92 Å, against 3.41 in the perfect film"}}, "end_over_the_start_eV": {"r²SCAN": 0.1, "HSE06": 0.02, "DD-PBE0": 0.04, "HISS": 0.23, "HSE06, relaxed": 0.01}, "barrier_eV": {"HSE06": 1.27, "DD-PBE0": 1.29, "HISS": 1.53, "HSE06, relaxed": 1.27}, "barrier's_range_across_methods": {"eV": 0.33, "percent_of_their_mean": 25}, "zero-point_change_eV": -0.04, "rates": {"100 °C": {"prefactor_THz": 26.0, "log10_of_the_rate_per_second": {"r²SCAN": -2.8, "HSE06": -3.8, "DD-PBE0": -4.0, "HISS": -7.2, "HSE06, relaxed": -3.7}, "range_in_decades": 4.4, "H's_rate_over_D's": 2.8}, "250 °C": {"prefactor_THz": 12.0, "log10_of_the_rate_per_second": {"r²SCAN": 1.5, "HSE06": 0.8, "DD-PBE0": 0.6, "HISS": -1.7, "HSE06, relaxed": 0.9}, "range_in_decades": 3.2, "H's_rate_over_D's": 1.9}, "400 °C": {"prefactor_THz": 8.7, "log10_of_the_rate_per_second": {"r²SCAN": 3.9, "HSE06": 3.4, "DD-PBE0": 3.3, "HISS": 1.5, "HSE06, relaxed": 3.5}, "range_in_decades": 2.5, "H's_rate_over_D's": 1.6}}}], "notes": ["The search also has a saddle that r²SCAN converged from a structure to which HSE06 had carried a higher one."]}], "note_on_the_runs": "A run of rough relaxations has up to four, with the time of all and the steps of the longest.", "run_times": ["rough r²SCAN relaxations of a search, in our DFT code, 9 runs (155 atoms): 605 to 1,258 s each on 4 vCPUs (AMD EPYC, Intel Xeon).", "rough r²SCAN bands, with their saddles and descents, in our DFT code, 22 runs (155 atoms): 315 to 2,832 s each on 4 vCPUs (AMD EPYC, Intel Xeon).", "r²SCAN saddle search and single point, in our DFT code, 4 runs (155 atoms): 255 to 473 s each on 8 vCPUs (AMD EPYC, Intel Xeon).", "HSE06 saddle search and single point, in our DFT code, 3 runs (155 atoms): 36 to 62 s each on one H100.", "a rough r²SCAN saddle and its descents, in our DFT code (155 atoms): 381 s on 4 vCPUs (AMD EPYC).", "single points in HSE06, DD-PBE0, HISS, with the search for lower states, in our DFT code, 3 runs (155 atoms): 44 to 64 s each on one H100.", "r²SCAN relaxation and single point, in our DFT code, 3 runs (155 atoms): 218 to 1,317 s each on 8 vCPUs (AMD EPYC, Intel Xeon).", "HSE06 relaxation and single point, in our DFT code (155 atoms): 29 s on one H100.", "the whole cell's rough r²SCAN force constants, by finite differences, in our DFT code, 4 runs (155 atoms): 184 to 210 s each on one H100.", "single points in HSE06, DD-PBE0, HISS, with the search for lower states, in our DFT code, 3 runs (155 atoms): 752 to 1,544 s each on 16 vCPUs (AMD EPYC, Intel Xeon).", "HSE06 relaxation and single point, in our DFT code, 2 runs (155 atoms): 589 to 604 s each on 16 vCPUs (AMD EPYC).", "HSE06 saddle search and single point, in our DFT code (155 atoms): 1,307 s on 16 vCPUs (Intel Xeon)."]}